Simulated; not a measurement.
{"series": "Core-level shifts of the host's atoms around a guest on a site of Si next to P on a site of Si in 4H-SiC", "what_changes": "the guest and the charge, and with them at times the shape or the kind of site", "about": "These values are gathered from the members' own records, and the series may have further members that aren't given here. A pair of members is compared in the methods that have both. The methods disagree on it if two put it in opposite orders, each by more than any stated margin, and it's otherwise too close to tell if one is within that margin. Signs are counted likewise. A percentage is null where the mean size is within the margin. Agreement between methods doesn't show that they're right.", "quantities": [{"quantity": "the C 1s shift of any C that is bonded to H, or else of the defect's own C, or else of the one whose bonds it changes most, or if our count of bonds finds none, of the one within 5.5 Å that has the largest initial-state shift, against its own site in the perfect crystal (or, if it's on none, the mean of the sites), in eV", "methods_and_checks": ["Each is a ΔSCF shift in VASP, with a whole core hole, on r²SCAN's structure in a cell of 160 sites, and is positive for a higher binding energy. A small v is a vacancy. This method missed its lab check: r²SCAN's shifts of hosts' atoms were a mean 56% off those measured for the same bonds at surfaces, at interfaces and in films, mostly too large at charged defects and too small at neutral ones, and its shifts of guests were 89% off. That of Si–H in silicon had the wrong sign, and no metal's line was checked."], "members": [{"member": "Al_Si–P_Si(0)", "note": "The C is on or near a site of its own, 1.8 Å from the nearest part of the defect, and has 1 P at 1.77 Å, 2 Si at 1.88 to 1.89 Å and 1 Al at 2.01 Å. The site of Si that holds Al is of kind 1 of 2, which has 4 C at 1.88 to 1.89 Å in the perfect crystal. The site of Si that holds P is of kind 1 of 2, which has 4 C at 1.88 to 1.89 Å in the perfect crystal. Another C's initial-state shift in r²SCAN is the other way, -0.73 eV against this one's +0.16.", "r²SCAN": 0.15, "HSE06": 0.14, "PBEsol": 0.14}, {"member": "As_Si–P_Si(0)", "note": "The C is on or near a site of its own, 1.7 Å from the nearest part of the defect, and has 1 P at 1.67 Å and 2 Si at 1.83 Å. The site of Si that holds As is of kind 1 of 2, which has 4 C at 1.88 to 1.89 Å in the perfect crystal. The site of Si that holds P is of kind 2 of 2, which has 4 C at 1.89 to 1.90 Å in the perfect crystal. Another C's initial-state shift in r²SCAN is the other way, +0.56 eV against this one's -0.47.", "r²SCAN": -0.96, "HSE06": -1.03, "PBEsol": -0.8}, {"member": "B_Si–P_Si(0)", "note": "The C is on or near a site of its own, 1.8 Å from the nearest part of the defect, and has 1 P at 1.82 Å, 1 B at 1.84 Å and 2 Si at 1.91 Å. The site of Si that holds B is of kind 2 of 2, which has 4 C at 1.89 to 1.90 Å in the perfect crystal. The site of Si that holds P is of kind 1 of 2, which has 4 C at 1.88 to 1.89 Å in the perfect crystal.", "r²SCAN": 0.51, "HSE06": 0.53, "PBEsol": 0.51}, {"member": "Be_Si–P_Si(-1)", "note": "The C is on or near a site of its own, 1.8 Å from the nearest part of the defect, and has 1 P at 1.76 Å, 2 Si at 1.87 Å and 1 Be at 1.97 Å. The site of Si that holds P is of kind 1 of 2, which has 4 C at 1.88 to 1.89 Å in the perfect crystal. The site of Si that holds Be is of kind 2 of 2, which has 4 C at 1.89 to 1.90 Å in the perfect crystal. Another C's initial-state shift in r²SCAN is the other way, +0.44 eV against this one's -0.48.", "r²SCAN": -0.52, "HSE06": -0.53, "PBEsol": -0.49}, {"member": "Ga_Si–P_Si(0)", "note": "The C is on or near a site of its own, 1.8 Å from the nearest part of the defect, and has 1 P at 1.78 Å, 2 Si at 1.88 Å and 1 Ga at 2.03 Å. The site of Si that holds Ga is of kind 2 of 2, which has 4 C at 1.89 to 1.90 Å in the perfect crystal. The site of Si that holds P is of kind 1 of 2, which has 4 C at 1.88 to 1.89 Å in the perfect crystal. Another C's initial-state shift in r²SCAN is the other way, -0.52 eV against this one's +0.33.", "r²SCAN": 0.24, "HSE06": 0.23, "PBEsol": 0.24}, {"member": "Ge_Si–P_Si(+1)", "note": "The C is on or near a site of its own, 1.8 Å from the nearest part of the defect, and has 1 P at 1.81 Å, 2 Si at 1.91 Å and 1 Ge at 1.99 Å. The site of Si that holds Ge is of kind 2 of 2, which has 4 C at 1.89 to 1.90 Å in the perfect crystal. The site of Si that holds P is of kind 1 of 2, which has 4 C at 1.88 to 1.89 Å in the perfect crystal.", "r²SCAN": 1.16, "HSE06": 1.17, "PBEsol": 1.12}, {"member": "Mg_Si–P_Si(-1)", "note": "The C is on or near a site of its own, 1.7 Å from the nearest part of the defect, and has 1 P at 1.73 Å, 2 Si at 1.85 to 1.86 Å and 1 Mg at 2.11 Å. The site of Si that holds Mg is of kind 1 of 2, which has 4 C at 1.88 to 1.89 Å in the perfect crystal. The site of Si that holds P is of kind 1 of 2, which has 4 C at 1.88 to 1.89 Å in the perfect crystal. Another C's initial-state shift in r²SCAN is the other way, +0.46 eV against this one's -0.75.", "r²SCAN": -0.76, "HSE06": -0.78, "PBEsol": -0.73}], "agreement": {"margin": 0.1, "all methods": {"on_each_member's_sign": {"agree": 7, "disagree": 0}, "on_each_pair's_order": {"agree": 19, "disagree": 0, "too_close_to_tell": 2}}, "HSE06 against r²SCAN": {"on_each_member's_sign": {"agree": 7, "disagree": 0}, "on_each_pair's_order": {"agree": 20, "disagree": 0, "too_close_to_tell": 1}, "mean_difference": -0.0129, "mean_absolute_difference_as_percent_of_the_mean_size": 3.5, "mean_absolute_difference_in_changes_between_members_as_percent_of_their_mean_size": 3.4}, "PBEsol against r²SCAN": {"on_each_member's_sign": {"agree": 7, "disagree": 0}, "on_each_pair's_order": {"agree": 19, "disagree": 0, "too_close_to_tell": 2}, "mean_difference": 0.0243, "mean_absolute_difference_as_percent_of_the_mean_size": 6.3, "mean_absolute_difference_in_changes_between_members_as_percent_of_their_mean_size": 7.3}}}]}